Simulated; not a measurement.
{"formula": "ZrAu2Zn", "space_group": "Pmmn", "property": "plasma frequency and Fermi velocity", "method": {"name": "r²SCAN", "program": "The DFT code and BoltzTraP2 26.3.1", "known_error": "In our tests on 28 metals, its plasma frequencies missed the measured ones by 13% in the median and were mostly too high, most of all in the magnets Fe and FeSn, at 1.7 and 2.6 times the measured."}, "notes": ["BoltzTraP2 interpolated the bands from 624 irreducible k-points. The sums over the Fermi surface are at 300 K, without spin–orbit coupling. The plasma frequency is Drude's, unscreened. All electrons are taken to have one mean free path λ, which isn't calculated. Correlations that make electrons heavier are left out."], "structure": {"origin_choice": 2, "cell": {"a": 4.677, "b": 6.468, "c": 4.696}, "sites": [["Zr", "2a", 0.25, 0.25, 0.2245], ["Au", "4e", 0.25, 0.5002, 0.7212], ["Zn", "2b", 0.25, 0.75, 0.2293]], "relaxed_in": "r²SCAN", "starting_structure": "a guess, made by putting other elements into another crystal's structure, and relaxing or resizing it with learned potentials"}, "values": {"plasma_frequency_eV": 5.12, "rms_fermi_velocity_1e5_m_per_s": 6.85, "resistivity_times_mean_free_path_1e-16_ohm_m2": 13.4, "lowest_plasma_frequency_eV": 4.88, "highest_plasma_frequency_eV": 5.29, "resistivity_times_mean_free_path_along_best_axis_1e-16_ohm_m2": 13.0, "resistivity_times_mean_free_path_along_worst_axis_1e-16_ohm_m2": 14.1}, "ground_state": {"method": "r²SCAN", "program": "dft", "energy_above_hull_meV_per_atom": 0, "magnetic_order": "none"}, "notes_on_the_results": {"notes": ["The plasma frequency is 5.29 eV along b, 5.17 along a and 4.88 along c, with a root mean square of 5.12. On their own k-mesh, these sums have 0.38 states per eV and atom at the Fermi level.", "The resistivity times λ is 13.0 × 10⁻¹⁶ Ω m² along a, 13.0 along b and 14.1 along c, with a harmonic mean of 13.4."]}, "run_times": {"this_property": ["r²SCAN single point with band energies (8 atoms, 294 k-points, bands at 96 k-points): 31 s on 4 vCPUs (Intel Xeon).", "r²SCAN single point with band energies, 4 runs (8 atoms, 294 k-points): from 11 s (bands at 244 k-points) to 24 s (bands at 320 k-points) on 16 vCPUs (Intel Xeon), summing to 70 s.", "BoltzTraP2, band interpolation and Boltzmann transport, 3 runs (8 atoms, 6 bands): from 8 s (96 irreducible k-points) to 8 s (624 irreducible k-points) on 4 vCPUs (AMD EPYC), summing to 24 s.", "Together these used 22 vCPU-minutes."]}}